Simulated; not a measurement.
{"series": "Core-level shifts of the host's atoms around native defects in α-Al₂O₃", "what_changes": "the defect, its site and its charge", "about": "These values are gathered from the members' own records, and the series may have further members that aren't given here. A pair of members is compared in the methods that have both. The methods disagree on it if two put it in opposite orders, each by more than any stated margin, and it's otherwise too close to tell if one is within that margin. Signs are counted likewise. A percentage is null where the mean size is within the margin. Agreement between methods doesn't show that they're right.", "quantities": [{"quantity": "the Al 2p shift of the defect's own Al, or else of the one whose bonds it changes most, or if our count of bonds finds none, of the one within 5.5 Å that has the largest initial-state shift, against its own site in the perfect crystal (or, if it's on none, the mean of the sites), in eV", "methods_and_checks": ["Each is a ΔSCF shift in VASP, with a whole core hole, on r²SCAN's structure in a cell of 190 sites, and is positive for a higher binding energy. A small v is a vacancy. This method missed its lab check: r²SCAN's shifts of hosts' atoms were a mean 56% off those measured for the same bonds at surfaces, at interfaces and in films, mostly too large at charged defects and too small at neutral ones, and its shifts of guests were 89% off. That of Si–H in silicon had the wrong sign, and no metal's line was checked. In our tests on a few gas molecules, the frozen core of this PAW file for Al put two Al 2p shifts a mean 0.15 eV (12%) off all-electron ΔSCF's in PySCF."], "members": [{"member": "Al_i(+1)", "note": "The Al is part of the defect itself, on no site of Al's own or sharing one, and has 6 O at 1.94 to 2.16 Å and 2 Al at 2.18 to 2.40 Å.", "r²SCAN": -1.4, "HSE06": -1.33, "PBEsol": -1.2}, {"member": "Al_i(+3)", "note": "The Al is part of the defect itself, on no site of Al's own or sharing one, and has 6 O at 1.85 Å and 2 Al at 2.31 Å.", "r²SCAN": 1.43, "HSE06": 1.38, "PBEsol": 1.38}, {"member": "Al_i(-1)", "note": "The Al is part of the defect itself, on no site of Al's own or sharing one, and has 3 O at 1.90 to 1.92 Å and 2 Al at 2.23 to 2.30 Å.", "r²SCAN": -4.54, "HSE06": -4.41, "PBEsol": -4.06}, {"member": "O_i(-2)", "note": "The Al is on or near a site of its own, 1.9 Å from the nearest part of the defect, and has 7 O at 1.82 to 2.36 Å.", "r²SCAN": -0.58, "HSE06": -0.54, "PBEsol": -0.59}, {"member": "O_i(0)", "note": "The Al is on or near a site of its own, 2.3 Å from the nearest part of the defect, and has 7 O at 1.85 to 2.26 Å. It was chosen for its initial-state shift.", "r²SCAN": 0.2, "HSE06": 0.21, "PBEsol": 0.16}, {"member": "O_i–O_i(-2)", "note": "The Al is on or near a site of its own, 1.8 Å from the nearest part of the defect, and has 5 O at 1.79 to 1.88 Å.", "r²SCAN": -0.79, "HSE06": -0.75, "PBEsol": -0.78}, {"member": "O_i–O_i(0)", "note": "The Al is on or near a site of its own, 1.8 Å from the nearest part of the defect, and has 6 O at 1.80 to 2.10 Å. It was chosen for its initial-state shift.", "r²SCAN": -0.43, "HSE06": -0.4, "PBEsol": -0.41}, {"member": "v_Al(-3)", "note": "The Al is on or near a site of its own, 2.4 Å from the nearest part of the defect, and has 6 O at 1.85 to 1.97 Å. It was chosen for its initial-state shift.", "r²SCAN": -1.65, "HSE06": -1.65, "PBEsol": -1.6}, {"member": "v_Al–v_O(-1)", "note": "The Al is on or near a site of its own, 2.1 Å from the nearest part of the defect, and has 5 O at 1.74 to 2.04 Å. Another Al's initial-state shift in r²SCAN is the other way, +0.17 eV against this one's -0.23.", "r²SCAN": -0.17, "HSE06": -0.14, "PBEsol": -0.14}, {"member": "v_O(+2)", "note": "The Al is on or near a site of its own, 2.2 Å from the nearest part of the defect, and has 5 O at 1.78 to 1.94 Å.", "r²SCAN": 1.04, "HSE06": 1.07, "PBEsol": 1.03}, {"member": "v_O(-2)", "note": "The Al is on or near a site of its own, 1.1 Å from the nearest part of the defect, and has 3 O at 1.97 to 2.16 Å and 2 Al at 2.48 Å.", "r²SCAN": -3.14, "HSE06": -3.02, "PBEsol": -2.81}, {"member": "v_O(0)", "note": "The Al is on or near a site of its own, 1.8 Å from the nearest part of the defect, and has 5 O at 1.87 to 2.05 Å.", "r²SCAN": -0.54, "HSE06": -0.48, "PBEsol": -0.45}, {"member": "v_O–v_O(+2)", "note": "The Al is on or near a site of its own, 1.9 Å from the nearest part of the defect, and has 4 O at 1.82 to 1.96 Å.", "r²SCAN": 0.07, "HSE06": 0.14, "PBEsol": 0.23}, {"member": "v_O–v_O(-2)", "note": "The Al is on or near a site of its own, 1.3 Å from the nearest part of the defect, and has 3 O at 1.92 to 2.16 Å and 1 Al at 2.40 Å.", "r²SCAN": -3.3, "HSE06": -3.19, "PBEsol": -2.97}, {"member": "v_O–v_O(0)", "note": "The Al is on or near a site of its own, 1.7 Å from the nearest part of the defect, and has 4 O at 1.87 to 2.06 Å.", "r²SCAN": -0.92, "HSE06": -0.83, "PBEsol": -0.78}], "agreement": {"margin": 0.1, "all methods": {"on_each_member's_sign": {"agree": 14, "disagree": 0, "too_close_to_tell": 1}, "on_each_pair's_order": {"agree": 101, "disagree": 0, "too_close_to_tell": 4}}, "HSE06 against r²SCAN": {"on_each_member's_sign": {"agree": 14, "disagree": 0, "too_close_to_tell": 1}, "on_each_pair's_order": {"agree": 101, "disagree": 0, "too_close_to_tell": 4}, "mean_difference": 0.052, "mean_absolute_difference_as_percent_of_the_mean_size": 4.4, "mean_absolute_difference_in_changes_between_members_as_percent_of_their_mean_size": 3.1}, "PBEsol against r²SCAN": {"on_each_member's_sign": {"agree": 14, "disagree": 0, "too_close_to_tell": 1}, "on_each_pair's_order": {"agree": 101, "disagree": 0, "too_close_to_tell": 4}, "mean_difference": 0.115, "mean_absolute_difference_as_percent_of_the_mean_size": 9.7, "mean_absolute_difference_in_changes_between_members_as_percent_of_their_mean_size": 9.6}}}, {"quantity": "the O 1s shift of any O that is bonded to H, or else of the defect's own O, or else of the one whose bonds it changes most, or if our count of bonds finds none, of the one within 5.5 Å that has the largest initial-state shift, against its own site in the perfect crystal (or, if it's on none, the mean of the sites), in eV", "methods_and_checks": ["Each is a ΔSCF shift in VASP, with a whole core hole, on r²SCAN's structure in a cell of 190 sites, and is positive for a higher binding energy. A small v is a vacancy. This method missed its lab check: r²SCAN's shifts of hosts' atoms were a mean 56% off those measured for the same bonds at surfaces, at interfaces and in films, mostly too large at charged defects and too small at neutral ones, and its shifts of guests were 89% off. That of Si–H in silicon had the wrong sign, and no metal's line was checked."], "members": [{"member": "Al_i(+1)", "note": "The O is on or near a site of its own, 1.9 Å from the nearest part of the defect, and has 5 Al at 1.93 to 2.20 Å. It was chosen for its initial-state shift. Another O's initial-state shift in r²SCAN is the other way, -0.46 eV against this one's +1.12.", "r²SCAN": 0.85, "HSE06": 0.84, "PBEsol": 0.81}, {"member": "Al_i(+3)", "note": "The O is on or near a site of its own, 1.9 Å from the nearest part of the defect, and has 5 Al at 1.85 to 2.15 Å. It was chosen for its initial-state shift.", "r²SCAN": 1.95, "HSE06": 1.94, "PBEsol": 1.9}, {"member": "Al_i(-1)", "note": "The O is on or near a site of its own, 3.3 Å from the nearest part of the defect, and has 4 Al at 1.82 to 2.33 Å.", "r²SCAN": -1.03, "HSE06": -1.02, "PBEsol": -1.01}, {"member": "O_i(-2)", "note": "The O is part of the defect itself, on no site of O's own or sharing one, and has 4 Al at 1.86 to 1.94 Å and 3 O at 2.15 to 2.28 Å.", "r²SCAN": -2.05, "HSE06": -2.01, "PBEsol": -1.95}, {"member": "O_i(0)", "note": "The O is part of the defect itself, on no site of O's own or sharing one, and has 1 O at 1.47 Å and 2 Al at 1.84 to 1.92 Å.", "r²SCAN": 1.42, "HSE06": 1.6, "PBEsol": 1.36}, {"member": "O_i–O_i(-2)", "note": "The O is part of the defect itself, on no site of O's own or sharing one, and has 1 O at 1.42 Å and 2 Al at 1.81 Å. Another O shifts the other way, by -2.09 eV in r²SCAN.", "r²SCAN": 1.15, "HSE06": 1.4, "PBEsol": 1.06}, {"member": "O_i–O_i(0)", "note": "The O is part of the defect itself, on no site of O's own or sharing one, and has 1 O at 1.38 Å and 2 Al at 1.75 to 1.80 Å.", "r²SCAN": 1.59, "HSE06": 1.75, "PBEsol": 1.55}, {"member": "v_Al(-3)", "note": "The O is on or near a site of its own, 2.1 Å from the nearest part of the defect, and has 3 Al at 1.76 to 1.85 Å.", "r²SCAN": -2.01, "HSE06": -2.01, "PBEsol": -1.96}, {"member": "v_Al–v_O(-1)", "note": "The O is on or near a site of its own, 2.0 Å from the nearest part of the defect, and has 3 Al at 1.74 to 1.84 Å.", "r²SCAN": -1.86, "HSE06": -1.84, "PBEsol": -1.79}, {"member": "v_O(+2)", "note": "The O is on or near a site of its own, 2.4 Å from the nearest part of the defect, and has 4 Al at 1.87 to 1.97 Å. It was chosen for its initial-state shift.", "r²SCAN": 1.03, "HSE06": 1.04, "PBEsol": 1.0}, {"member": "v_O(-2)", "note": "The O is on or near a site of its own, 2.9 Å from the nearest part of the defect, and has 3 Al at 1.74 to 1.83 Å.", "r²SCAN": -2.2, "HSE06": -2.2, "PBEsol": -2.11}, {"member": "v_O(0)", "note": "The O is on or near a site of its own, 2.5 Å from the nearest part of the defect, and has 4 Al at 1.86 to 1.96 Å. It was chosen for its initial-state shift.", "r²SCAN": -0.01, "HSE06": -0.01, "PBEsol": -0.02}, {"member": "v_O–v_O(+2)", "note": "The O is on or near a site of its own, 2.4 Å from the nearest part of the defect, and has 4 Al at 1.89 to 1.94 Å. It was chosen for its initial-state shift.", "r²SCAN": 0.92, "HSE06": 0.94, "PBEsol": 0.9}, {"member": "v_O–v_O(-2)", "note": "The O is on or near a site of its own, 2.5 Å from the nearest part of the defect, and has 3 Al at 1.79 to 1.85 Å.", "r²SCAN": -1.5, "HSE06": -1.49, "PBEsol": -1.45}, {"member": "v_O–v_O(0)", "note": "The O is on or near a site of its own, 2.5 Å from the nearest part of the defect, and has 4 Al at 1.85 to 1.99 Å. It was chosen for its initial-state shift.", "r²SCAN": -0.18, "HSE06": -0.17, "PBEsol": -0.17}], "agreement": {"margin": 0.1, "all methods": {"on_each_member's_sign": {"agree": 14, "disagree": 0, "too_close_to_tell": 1}, "on_each_pair's_order": {"agree": 101, "disagree": 0, "too_close_to_tell": 4}}, "HSE06 against r²SCAN": {"on_each_member's_sign": {"agree": 14, "disagree": 0, "too_close_to_tell": 1}, "on_each_pair's_order": {"agree": 102, "disagree": 0, "too_close_to_tell": 3}, "mean_difference": 0.046, "mean_absolute_difference_as_percent_of_the_mean_size": 3.7, "mean_absolute_difference_in_changes_between_members_as_percent_of_their_mean_size": 4.3}, "PBEsol against r²SCAN": {"on_each_member's_sign": {"agree": 14, "disagree": 0, "too_close_to_tell": 1}, "on_each_pair's_order": {"agree": 101, "disagree": 0, "too_close_to_tell": 4}, "mean_difference": 0.00333, "mean_absolute_difference_as_percent_of_the_mean_size": 3.7, "mean_absolute_difference_in_changes_between_members_as_percent_of_their_mean_size": 3.9}}}]}